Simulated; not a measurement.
{"formula": "IrSiSe", "space_group": "P2_1/c", "property": "lattice thermal conductivity", "of": {"temperature_K": 300}, "method": {"name": "the phonons' Boltzmann equation with three-phonon, four-phonon and isotope scattering, and wave-like tunnelling between branches, on forces from r²SCAN", "program": "The DFT code, phono3py 4.13 and FourPhonon 1.3, with our own scripts for the force constants", "known_error": "In our test of r²SCAN near 300 K on 44 crystals that are bonded in three dimensions, it lay typically 13% above single crystals' measured values and 50% above polycrystals', and one in ten was off by a factor of 2."}, "notes": ["The conductivity is a mean over directions, for the perfect lattice as it is at 0 K, whether or not that survives to this temperature.", "The force constants were fitted to the forces in 118 randomly displaced supercells, with Born charges found by perturbation theory with r²SCAN.", "The strongest bonds set the cubic forces' share, which says little of a loosely held atom.", "The carriers' medians are weighted by the heat that each mode carries, and that of the free path needn't be the product of the other two. These medians follow whichever modes still carry the heat, so more scattering can raise them.", "Branches are counted from the lowest at each wavevector.", "The phonons' mesh has 729 wavevectors, and a listed mode's share of the heat is that of all its equivalent wavevectors together. The modes nearest Γ also stand for the longer waves that the mesh misses, so their shares, and those of the lowest frequencies, depend on the mesh.", "The grains' walls are taken to scatter every phonon. The values by axis within one grain include tunnelling.", "The crystal is taken as perfectly ordered, and any mixing of its elements on one kind of site, as in a solid solution, would usually lower the conductivity, and greatly if their masses differ widely.", "Wavevectors q are in the reciprocal axes of the conventional cell.", "The values leave out spin–orbit coupling.", "The remaining notes are on the crystal's structure and ground state.", "The gap in r²SCAN is typically 20 to 30% too narrow, by our tests."], "values": {"conductivity_W_per_m_K": 25, "conductivity_by_axis_W_per_m_K": {"a": 21, "b": 27, "c": 26}, "isotopically_pure_conductivity_W_per_m_K": 25, "conductivity_in_100_nm_grains_W_per_m_K": 10, "conductivity_by_axis_within_one_100_nm_grain_W_per_m_K": {"a": 8.5, "b": 12, "c": 10}, "frequency_below_which_heat_is_carried_in_100_nm_grains_cm-1": {"50%": 86, "90%": 151}, "percent_of_heat_by_the_lowest_three_branches_in_100_nm_grains": 68, "lattice_thermal_diffusivity_mm2_per_s": 12, "isochoric_heat_capacity_MJ_per_m3_K": 2.11, "heat_carriers": {"median_free_path_nm": 160, "median_speed_km_per_s": 2.8, "median_lifetime_ps": 55, "percent_of_heat_capacity_that_carries_half_the_heat": 1.5}, "frequency_below_which_heat_is_carried_cm-1": {"50%": 66, "90%": 120}, "percent_of_heat_by_frequency_cm-1": {"0 to 20": 6, "20 to 40": 15, "40 to 60": 20, "60 to 80": 25, "80 to 100": 17, "100 to 120": 8, "120 to 140": 4, "140 to 160": 2, "over 160": 4}, "percent_of_heat_by_branch": {"1": 33, "2": 25, "3": 25, "4": 4, "5": 2, "6": 2, "7 to 36": 8}, "modes_that_carry_the_most_heat": [{"branch": 1, "at": "q = (1/9, 0, 0)", "equivalent_wavevectors": 2, "frequency_cm-1": 18, "speed_km_per_s": 2.8, "lifetime_ps": 590, "percent_of_heat": 1.8}, {"branch": 3, "at": "q = (1/9, 0, −1/9)", "equivalent_wavevectors": 2, "frequency_cm-1": 38, "speed_km_per_s": 5.1, "lifetime_ps": 170, "percent_of_heat": 1.8}, {"branch": 3, "at": "q = (0, 1/9, 1/9)", "equivalent_wavevectors": 4, "frequency_cm-1": 48, "speed_km_per_s": 5.3, "lifetime_ps": 93, "percent_of_heat": 1.8}, {"branch": 3, "at": "q = (0, 1/9, 0)", "equivalent_wavevectors": 2, "frequency_cm-1": 36, "speed_km_per_s": 5.8, "lifetime_ps": 120, "percent_of_heat": 1.5}, {"branch": 3, "at": "q = (1/9, 1/9, 0)", "equivalent_wavevectors": 4, "frequency_cm-1": 47, "speed_km_per_s": 5.1, "lifetime_ps": 85, "percent_of_heat": 1.5}, {"branch": 1, "at": "q = (0, 0, 1/9)", "equivalent_wavevectors": 2, "frequency_cm-1": 19, "speed_km_per_s": 3.1, "lifetime_ps": 380, "percent_of_heat": 1.4}, {"branch": 3, "at": "q = (0, 0, 1/9)", "equivalent_wavevectors": 2, "frequency_cm-1": 36, "speed_km_per_s": 5.4, "lifetime_ps": 110, "percent_of_heat": 1.3}, {"branch": 3, "at": "q = (1/9, 1/9, −1/9)", "equivalent_wavevectors": 4, "frequency_cm-1": 54, "speed_km_per_s": 5.3, "lifetime_ps": 63, "percent_of_heat": 1.2}], "heat_capacity_weighted_anharmonic_linewidth_percent_of_frequency": 0.4, "cubic_forces_at_classical_thermal_displacements_percent_of_harmonic": 12, "four_phonon_percent_of_heat_carrying_phonons_scattering": 2, "tunnelling_percent_of_conductivity": 0}, "structure": {"cell": {"a": 6.073, "b": 6.058, "c": 6.115, "beta": 112.23}, "sites": [["Ir", "4e", 0.2195, 0.0107, 0.2064], ["Si", "4e", 0.1518, 0.1384, 0.8237], ["Se", "4e", 0.3402, 0.6157, 0.1388]], "relaxed_in": "r²SCAN", "starting_structure": "a guess, made by putting other elements into another crystal's structure, and relaxing or resizing it with learned potentials"}, "ground_state": {"method": "r²SCAN", "program": "dft", "energy_above_hull_meV_per_atom": 0, "magnetic_order": "none"}, "notes_on_the_results": {"notes": ["The conductivity would be 2% higher without four-phonon scattering, and 1% lower in the relaxation-time approximation.", "Our own correction for the longest sound waves, which phono3py's mesh samples poorly, gives 10% of the conductivity.", "By the fitted force constants, the lowest optical mode at Γ is 108 cm⁻¹, with 67% of its kinetic energy on Ir and 25% on Se; and the lowest mode of the waves that double the cell, at q = (1/2, 0, 0), is 65 cm⁻¹, moving the atoms mostly along c, with 69% of its kinetic energy on Ir, 21% on Se and 10% on Si. A mode can be low because its atoms are heavy, so these shares needn't show which atom is held most loosely.", "A separate calculation of its harmonic spectrum, by frozen waves, found no imaginary mode at its own wavevectors."]}, "run_times": {"this_property": ["Drawing of randomly displaced supercells: 2 s on 4 vCPUs (AMD EPYC).", "r²SCAN single point, 88 runs: from 7 s (48 atoms, 2×2×2 k-mesh) to 28 s (60 atoms, 16 k-points) on 16 vCPUs, summing to 22 min.", "r²SCAN single point, 34 runs: from 17 s (36 atoms, 2×2×2 k-mesh) to 28 s (36 atoms, 12 k-points) on 4 vCPUs (AMD EPYC), summing to 12 min.", "r²SCAN DFPT permittivity and Born charges with their ground state (12 atoms, 5×5×5 k-mesh, further k-points of its own for the field's response): 63 s on 16 vCPUs (AMD EPYC).", "phono3py and FourPhonon, phonon Boltzmann transport with three-phonon scattering and randomly sampled four-phonon processes, after a fit of force constants to given forces (12 atoms, 729 three-phonon q-points): 5.8 min on 16 vCPUs (AMD EPYC).", "Together these used 8.6 vCPU-hours."]}}